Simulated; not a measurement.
{"formula": "FrNa2NbSe4", "space_group": "I-42m", "property": "Bader charges", "method": {"name": "r²SCAN+rVV10, with Bader's analysis of the density", "program": "our DFT code", "known_error": "In our tests on over 100 crystals, our DFT code's and VASP's mean charges of an element differed by 0.01 e in the median, and by about 0.3 e at most, in perchlorates, where our DFT code's match a calculation with all the electrons."}, "notes": ["A Bader charge is not an oxidation state: in a salt it's usually smaller, and in an alloy it also counts how the atoms share the space.", "Our own script averages the atoms' charges, and gives any maximum of the density on a bond between two like atoms of a non-metal or metalloid to those atoms.", "The values leave out spin–orbit coupling.", "The remaining notes are on the crystal's structure and ground state.", "Nearly all the compounds of Fr from which the hull is built are copies of like elements' compounds, so a missing competing phase is likelier than usual.", "The gap in r²SCAN+rVV10 is typically 20 to 30% too narrow, by our tests."], "structure": {"cell": {"a": 7.569, "c": 9.253}, "sites": [["Fr", "2a", 0, 0, 0], ["Na", "4d", 0, 0.5, 0.25], ["Nb", "2b", 0, 0, 0.5], ["Se", "8i", 0.1836, 0.1836, 0.35]], "relaxed_in": "r²SCAN+rVV10", "starting_structure": "a guess, made by putting other elements into another crystal's structure, with its cell estimated from like compounds, by learned potentials and a fit to DFT's volumes"}, "values": {"mean_charges_e": {"Fr": 0.79, "Na": 0.86, "Nb": 1.76, "Se": -1.07}, "mean_basin_volumes_Å3": {"Fr": 42.6, "Na": 11.4, "Nb": 15.9, "Se": 45.3}}, "ground_state": {"method": "r²SCAN+rVV10", "program": "our DFT code", "energy_above_hull_meV_per_atom": 34, "magnetic_order": "none"}, "run_times": {"this_property": ["Our DFT code, r²SCAN+rVV10 single point with Bader charges (8 atoms, 144 k-points): 50 s on 4 vCPUs (Intel Xeon)."]}}